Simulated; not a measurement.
{"material": "Fd-3m Ag₂MoO₄(110) on Fm-3m RbCl(110)", "family": "junctions of semiconductors and insulators", "design": {"substrate": "RbCl", "film": "Ag2MoO4", "fit": 1}, "method": "One abrupt interface between two stoichiometric slabs in vacuum, at 0 K, with the film strained to the substrate. Indices are on the axes of each space group's standard setting. Each crystal was relaxed beforehand in r²SCAN+rVV10 in VASP. The learned potential PET-MAD ranked its faces and endings, and with D3 chose the arrangement, and but for magnetic metals and some other magnets set the film's thinning and inner displacements and each slab's far face, which DFT holds as they are. r²SCAN+rVV10 in our DFT code (PAW, 480 eV, dipole correction) relaxed up to 6 Å on each side of the interface, and the same atoms of each slab alone, for up to three pairs of endings. The values are those of the pair with the highest work of separation less the cost of its two cuts, which is the potential's less what the bare slabs gain in DFT. Band edges are those of the unstrained bulk crystals in HSE06, plus any spin–orbit shift from r²SCAN in VASP, lined up by the atoms' potentials in each slab's middle, and followed to the interface along any field there.", "check_against_measurements": {"summary": "The valence offsets were compared with published measurements on 103 pairs, whatever face was measured, and the conduction offsets on 40, many of them derived from measured gaps. They were 0.91 and 0.93 eV off (root mean square). Half of the valence offsets were within 0.38 eV, but 19 missed by over 1 eV, and the worst by 3.9 eV. Sorted afterwards, those with a face that is said to be made neutral by a partly filled plane, or with a warning of a field, did no better than predicting no change, and those with a gap of over 6 eV were about 1.2 eV off. The work and the dipole are unchecked. About a fifth of the library was added after this comparison: most of its magnets, ordered alloys and semimetals, every crystal of over 24 atoms, and those with Pr, Nd or a noble gas.", "properties": {"valence offset": {"bar": "missed, with a mean error in a change of 0.92 eV, against a bar of 0.35 and 1.76 for predicting no change", "least_change_taken_as_resolved": "0.95 eV"}, "conduction offset": {"bar": "missed, with a mean error in a change of 0.70 eV, against a bar of 0.35 and 1.42 for predicting no change", "least_change_taken_as_resolved": "0.95 eV"}}}, "known_limit": "Our DFT code often warns that a k-mesh, which is shifted off Γ, lacks the crystal's symmetry. For 107 bulk crystals with that warning, the HSE06 gaps were within 0.1 eV of VASP's. Its effect on the slabs is untested.", "warnings": ["Nothing tests how far the two crystals would react in time, or whether this interface could be grown. Other faces, endings or oxygen contents can give very different values."], "caution": "Some of these results are doubtful; see the notes after them.", "substrate": {"formula": "RbCl", "space_group": "Fm-3m", "lattice_lengths_A": [6.553, 6.553, 6.553], "face": "(110)", "cells_in_the_ending": 1, "outer_planes_before_relaxing": "RbCl, RbCl at 2.3 Å", "on_the_relaxed_bare_face": "each element's outermost atom lies at a depth of 0.0 Å for Cl and 0.0 Å for Rb", "hse06_gap_eV": 6.29, "r2scan_rvv10_gap_without_spin_orbit_coupling_eV": 5.52, "spin_orbit_coupling_included": true, "bare_ionisation_energy_eV": 7.0, "bare_electron_affinity_eV": 0.71}, "film": {"formula": "Ag2MoO4", "space_group": "Fd-3m", "lattice_lengths_A": [9.24, 9.24, 9.24], "face": "(110)", "cells_in_the_ending": 1, "outer_planes_before_relaxing": "AgO₂, Ag₂Mo₂O₄ at 1.6 Å (the cut goes through a plane of Ag₂O₄, and leaves it partly filled, with AgO₂)", "on_the_relaxed_bare_face": "each element's outermost atom lies at a depth of 0.0 Å for O, 0.3 Å for Ag and 1.2 Å for Mo", "note": "The lattice lengths are the unstrained crystal's, and the bare levels the strained film's.", "hse06_gap_eV": 3.5, "r2scan_rvv10_gap_without_spin_orbit_coupling_eV": 2.34, "spin_orbit_coupling_included": true, "bare_ionisation_energy_eV": 7.01, "bare_electron_affinity_eV": 3.51}, "fit": "1 cell of Ag₂MoO₄(110) on 2 of RbCl(110), with [1-10] along [001], in 60.7 Å² and 116 atoms; the film is strained by +0.3% and +0.3% in the plane and −0.2% along its normal", "values": {"valence_offset_eV": 1.05, "conduction_offset_eV": -1.75, "work_of_separation_J_per_m2": 0.72, "shortest_distance_across_A": 2.43, "interface_dipole_eV": 1.06, "alignment": "straddling (type I), with the lower conduction edge in Ag₂MoO₄ and the higher valence edge in Ag₂MoO₄"}, "standard_errors": {}, "definitions": {"valence_offset_eV": "The film's valence edge less the substrate's.", "conduction_offset_eV": "The film's conduction edge less the substrate's.", "work_of_separation_J_per_m2": "The energy to part the interface into two relaxed slabs, with the film still strained.", "shortest_distance_across_A": "The shortest distance between an atom of the substrate and one of the film.", "interface_dipole_eV": "How far joining raises the film's levels against the substrate's, from where a common vacuum level puts them."}, "search": ["the learned potential PET-MAD, with D3's dispersion, relaxed 32 placings, and has a work of separation of 0.69 J/m² for this one", "RbCl ends, before relaxing and in one cell of its face, in RbCl, RbCl at 2.3 Å", "Ag₂MoO₄ ends, before relaxing and in one cell of its face, in AgO₂, Ag₂Mo₂O₄ at 1.6 Å (the cut goes through a plane of Ag₂O₄, and leaves it partly filled, with AgO₂)"], "other_endings": [], "bonding": "shortest distance across 2.43 Å (Ag–Cl, the film's atom first); contacts within 1.17 times their covalent radii and 0.7 Å of both atoms' shortest: Ag–Cl 4.9 per nm² at 2.43–2.86 Å, O–Rb 11.5 per nm² at 2.75–3.29 Å", "structure": {"cell_A": [[0.0, 6.553, 0.0], [-9.268, 0.0, 0.0], [0.0, 0.0, 50.4]], "symbols": "Rb Cl Rb Cl Rb Cl Rb Cl Rb Cl Rb Cl Rb Cl Rb Cl Rb Cl Rb Cl Rb Cl Rb Cl Rb Cl Rb Cl Rb Cl Rb Cl Ag O O Ag Ag Mo Mo O O O O O O Ag Ag O O Ag Ag Mo Mo O O O O O O Ag Ag O O Ag Ag Mo Mo O O O O O O Ag Ag O O Ag Ag Mo Mo O O O O O O Ag Ag O O Ag Ag Mo Mo O O O O O O Ag Ag O O Ag Ag Mo Mo O O O O O O Ag", "substrate_atoms": 32, "positions_from_the_learned_potential_A": [[-2.32, 3.28, 6.76], [-2.31, 6.55, 6.75], [-4.63, 0.0, 8.98], [-4.64, 3.28, 8.94], [-2.32, 3.28, 11.32], [-2.32, 0.0, 11.32], [-4.63, 0.0, 13.64], [-4.63, 3.28, 13.64], [-2.32, 3.28, 15.96], [-2.32, 0.0, 15.96], [-4.63, 0.0, 18.27], [-4.63, 3.28, 18.27], [-2.4, 3.28, 20.54], [-2.5, 6.55, 20.6], [-4.94, 0.14, 23.32], [-2.6, 2.32, 23.81], [-6.96, 3.28, 6.76], [-6.94, 6.55, 6.75], [-9.26, 0.0, 8.98], [-0.0, 3.28, 8.94], [-6.95, 3.28, 11.32], [-6.95, 0.0, 11.32], [0.0, 0.0, 13.64], [0.0, 3.28, 13.64], [-6.95, 3.28, 15.96], [-6.95, 0.0, 15.96], [0.0, 0.0, 18.27], [0.0, 3.28, 18.27], [-6.69, 3.4, 20.74], [-6.84, 0.14, 20.57], [-0.03, 0.54, 22.58], [-9.24, 3.98, 22.28], [-4.34, 6.33, 43.32], [-3.2, 3.0, 43.65], [-2.19, 6.24, 43.62], [-7.47, 4.61, 42.08], [-7.51, 1.4, 42.08], [-4.33, 3.01, 42.38], [-1.37, 6.25, 42.08], [-0.37, 1.18, 41.97], [-5.41, 1.55, 42.54], [-0.34, 4.8, 41.96], [-5.36, 4.51, 42.51], [-2.57, 6.25, 40.73], [-3.41, 2.99, 40.86], [-0.69, 2.99, 40.48], [-4.94, 6.29, 40.44], [-7.31, 6.29, 40.23], [-7.01, 3.0, 40.26], [-2.6, 1.43, 38.94], [-2.6, 4.54, 38.94], [-8.4, 6.28, 38.84], [-6.03, 3.0, 38.81], [-5.02, 4.48, 38.79], [-0.16, 4.82, 38.87], [-5.01, 1.54, 38.79], [-0.17, 1.17, 38.87], [-7.11, 3.0, 37.39], [-7.37, 6.28, 37.39], [-4.92, 6.28, 37.22], [-0.29, 3.0, 37.23], [-2.73, 3.01, 37.06], [-2.47, 6.28, 37.06], [-7.24, 4.64, 35.6], [-7.24, 1.36, 35.6], [-3.75, 2.98, 35.6], [-1.46, 6.3, 35.6], [-0.42, 1.2, 35.6], [-4.79, 1.53, 35.6], [-0.45, 4.85, 35.6], [-4.76, 4.43, 35.6], [-2.47, 6.28, 34.13], [-2.74, 3.0, 34.13], [-0.29, 3.0, 33.97], [-4.92, 6.28, 33.97], [-7.37, 6.28, 33.8], [-7.1, 3.0, 33.8], [-2.61, 1.36, 32.34], [-2.61, 4.64, 32.34], [-8.38, 6.25, 32.34], [-6.09, 3.03, 32.34], [-5.05, 4.47, 32.34], [-0.16, 4.81, 32.34], [-5.09, 1.57, 32.34], [-0.12, 1.15, 32.34], [-7.11, 3.0, 30.87], [-7.37, 6.28, 30.87], [-4.92, 6.28, 30.71], [-0.29, 3.0, 30.71], [-2.73, 3.01, 30.54], [-2.47, 6.28, 30.55], [-7.17, 4.46, 28.97], [-7.19, 1.5, 29.11], [-3.72, 2.99, 29.06], [-1.43, 6.27, 29.12], [-0.41, 1.17, 29.1], [-4.74, 1.53, 29.06], [-0.39, 4.83, 29.12], [-4.76, 4.43, 29.0], [-2.48, 6.29, 27.68], [-2.61, 2.99, 27.68], [-0.04, 3.01, 27.62], [-4.89, 6.28, 27.3], [-7.29, 6.39, 27.51], [-7.2, 3.67, 26.41], [-2.55, 1.19, 26.0], [-2.46, 4.58, 25.72], [-8.3, 6.32, 26.03], [-5.79, 3.27, 25.37], [-4.63, 4.65, 25.43], [-0.34, 5.1, 26.07], [-5.07, 1.78, 25.98], [-9.16, 1.32, 25.85], [-6.27, 2.96, 23.71], [-7.36, 6.12, 24.58], [-9.11, 3.24, 24.6]], "relaxed_positions_A": [[-2.32, 3.28, 6.76], [-2.31, 6.55, 6.75], [-4.63, 0.0, 8.98], [-4.64, 3.28, 8.94], [-2.32, 3.28, 11.32], [-2.32, 0.0, 11.32], [-4.63, 0.0, 13.64], [-4.63, 3.28, 13.64], [-2.32, 3.28, 15.96], [-2.32, 0.0, 15.96], [-4.63, 0.0, 18.27], [-4.63, 3.28, 18.27], [-2.4, 3.29, 20.53], [-2.52, 6.57, 20.64], [-4.98, 0.16, 23.33], [-2.62, 2.31, 23.86], [-6.96, 3.28, 6.76], [-6.94, 6.55, 6.75], [-9.26, 0.0, 8.98], [-0.0, 3.28, 8.94], [-6.95, 3.28, 11.32], [-6.95, 0.0, 11.32], [0.0, 0.0, 13.64], [0.0, 3.28, 13.64], [-6.95, 3.28, 15.96], [-6.95, 0.0, 15.96], [0.0, 0.0, 18.27], [0.0, 3.28, 18.27], [-6.71, 3.42, 20.73], [-6.85, 0.17, 20.58], [-0.03, 0.57, 22.61], [-9.26, 4.0, 22.31], [-4.3, 6.32, 43.27], [-3.17, 2.99, 43.6], [-2.15, 6.22, 43.57], [-7.44, 4.59, 42.03], [-7.48, 1.39, 42.03], [-4.29, 3.0, 42.33], [-1.34, 6.24, 42.03], [-0.34, 1.16, 41.92], [-5.37, 1.54, 42.49], [-0.31, 4.79, 41.91], [-5.32, 4.49, 42.46], [-2.54, 6.24, 40.69], [-3.38, 2.97, 40.81], [-0.66, 2.97, 40.43], [-4.91, 6.27, 40.39], [-7.28, 6.27, 40.19], [-6.98, 2.99, 40.21], [-2.57, 1.42, 38.89], [-2.57, 4.53, 38.89], [-8.37, 6.26, 38.79], [-5.99, 2.99, 38.76], [-4.98, 4.46, 38.74], [-0.13, 4.81, 38.82], [-4.98, 1.53, 38.74], [-0.14, 1.16, 38.83], [-7.08, 2.99, 37.35], [-7.34, 6.27, 37.34], [-4.89, 6.26, 37.18], [-0.25, 2.99, 37.18], [-2.7, 2.99, 37.02], [-2.44, 6.26, 37.02], [-7.21, 4.62, 35.55], [-7.21, 1.35, 35.55], [-3.72, 2.96, 35.55], [-1.43, 6.29, 35.55], [-0.38, 1.18, 35.55], [-4.76, 1.52, 35.55], [-0.42, 4.84, 35.55], [-4.73, 4.41, 35.55], [-2.44, 6.26, 34.09], [-2.71, 2.99, 34.09], [-0.26, 2.99, 33.92], [-4.89, 6.26, 33.92], [-7.34, 6.27, 33.76], [-7.07, 2.98, 33.76], [-2.57, 1.35, 32.29], [-2.57, 4.63, 32.29], [-8.35, 6.24, 32.29], [-6.06, 3.01, 32.29], [-5.02, 4.46, 32.29], [-0.13, 4.8, 32.29], [-5.05, 1.56, 32.29], [-0.09, 1.14, 32.29], [-7.08, 2.99, 30.83], [-7.34, 6.27, 30.83], [-4.89, 6.26, 30.66], [-0.25, 2.99, 30.66], [-2.7, 2.99, 30.5], [-2.44, 6.26, 30.5], [-7.15, 4.49, 28.94], [-7.16, 1.49, 29.08], [-3.69, 2.96, 29.01], [-1.41, 6.25, 29.06], [-0.38, 1.14, 29.05], [-4.71, 1.51, 29.05], [-0.37, 4.8, 29.1], [-4.73, 4.41, 28.95], [-2.48, 6.24, 27.65], [-2.58, 2.93, 27.63], [-0.03, 3.0, 27.56], [-4.87, 6.29, 27.25], [-7.25, 6.4, 27.49], [-7.24, 3.73, 26.4], [-2.51, 1.08, 25.95], [-2.43, 4.51, 25.67], [-8.27, 6.29, 26.01], [-5.82, 3.29, 25.39], [-4.64, 4.65, 25.45], [-0.35, 5.13, 26.1], [-5.12, 1.81, 26.02], [-9.09, 1.3, 25.81], [-6.27, 2.96, 23.73], [-7.36, 6.06, 24.55], [-9.11, 3.25, 24.63]], "largest_force_eV_per_A": 0.073}, "notes_on_the_results": {"warnings": ["Ag₂MoO₄'s bare levels, and so the dipole, are those of its partly filled plane, and may be far from a real surface's. So may the line-up, where the crystals hardly bond.", "The joined cell has rearranged, moving an atom of Cl in RbCl by 2.4 Å, and another search could end elsewhere.", "Alone, the slab of Ag₂MoO₄ has rearranged, moving an atom of O by 1.2 Å. Its bare levels are that slab's, and the work is measured against it."]}, "run_times": ["structure search with the learned potential PET-MAD and D3 (116 atoms): 480 s on 16 vCPUs (AMD EPYC).", "r²SCAN+rVV10 potentials and edges of a bulk crystal in our DFT code, 2 runs (2 to 14 atoms): 4 to 8 s each on 16 vCPUs (AMD EPYC, Intel Xeon).", "HSE06 band edges of a bulk crystal in our DFT code, 2 runs (2 to 14 atoms): 5 to 13 s each on 16 vCPUs (AMD EPYC).", "r²SCAN+rVV10 relaxation of a slab in our DFT code, 3 runs (32 to 116 atoms): 16 to 364 s each on 16 vCPUs (AMD EPYC).", "r²SCAN+rVV10 single point of a slab in our DFT code, 3 runs (32 to 116 atoms): 16 to 112 s each on 16 vCPUs (AMD EPYC)."]}